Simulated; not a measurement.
{"step": "CHC(O)CHC(C)O* → CC(O)CHC(C)O* + H*", "face": "Mo(111)", "method": "r²SCAN+rVV10 single points in two plane-wave PAW programs, our DFT code and VASP 6.6.1 (at 600 eV, mostly on its GW or hard potentials, with real-space projectors and from a rough start in RPBE), on a saddle and the minima on its two sides, as rev-vdW-DF2 made them from a learned potential's path. They share the slab of 84 atoms, the k-mesh and the smearing. Both values are without spin, so that they can be compared. rev-vdW-DF2 found no moment at the saddle, though r²SCAN may have a lower, magnetic state. The minima needn't be the lowest states of the reactants and products, and a star marks what is adsorbed. This tests the programs, and says nothing of the functional's own error.", "bonded": {"before": "C to 4 Mo (×2); C to 1 Mo (×3); O to 1 Mo; H to 1 Mo; O to 2 Mo", "top": "C to 4 Mo (×2); C to 1 Mo (×3); O to 1 Mo; H to 2 Mo; O to 2 Mo", "after": "C to 4 Mo (×2); C to 1 Mo (×3); O to 1 Mo; H to 2 Mo; O to 2 Mo"}, "top_above_the_minimum_before_it_eV": {"our DFT code": 0.018, "VASP": 0.018, "difference": "0.000 eV, of values near zero"}, "top_above_the_minimum_after_it_eV": {"our DFT code": 0.889, "VASP": 0.891, "difference": "0.002 eV, 0.2% of their mean size"}, "run_times": ["r²SCAN+rVV10 single point on a slab in our DFT code, with a search for lower electronic states, 3 runs (93 atoms): 653 to 814 s each on 16 vCPUs (Intel Xeon)."]}